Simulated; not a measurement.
{"title": "Ga (adatom) + Si (top layer) → Ga (top layer) + Si (adatom), on Si(001)-2×1, strained by +3.0% in its plane", "sort": "incorporation of an adatom", "process": "epitaxy on Si from the vapour, or its doping, pretreatment or contamination", "equation": "Ga (adatom) + Si (top layer) → Ga (top layer) + Si (adatom)", "surface": "Si(001)-2×1, strained by +3.0% in its plane: rows of dimers, eight to a cell. It is clean.", "series": [{"series": "incorporation of an adatom, as the dopant changes (crystal: Si; face: (001)-2×1; cover: none; strain: strained by +3.0% in its plane)", "what_changes": "the dopant", "here": "Ga"}, {"series": "incorporation of an adatom, as the strain changes (dopant: Ga; crystal: Si; face: (001)-2×1; cover: none)", "what_changes": "the strain", "here": "strained by +3.0% in its plane"}], "method": {"slab": "The slab has 7 atomic layers, and was built, before its strain, at the bulk's r²SCAN+rVV10 lattice constants. Its lowest two layers are held, as is the underside's ending of H. The top's reconstruction and cover were chosen, and weren't tested against others. For this record DFT relaxed all but the 64 held atoms of the slab's 145 (GaSi₁₁₂H₃₂), in a periodic cell of 15.84 by 15.84 Å at 90° (2.51 nm²) that is 25 Å high.", "dft": "Plane-wave PAW DFT in our DFT code, with a cutoff of 510 eV (around which the plane waves fade out), the single k-point (0.25, 0.25), Gaussian smearing of 0.02 eV and a dipole correction. Structures were converged on r²SCAN+rVV10's own forces, to 0.03 eV/Å unless a doubt says otherwise, by our optimiser, in which a learned potential only chooses the next point. Each energy is then a single point with a search for lower electronic states, magnetic ones included. The values in HSE06-D3(BJ), rev-vdW-DF2 and RPBE are such single points on r²SCAN+rVV10's structures, and not those methods' own minima or saddles. RPBE has no dispersion term, so can put a state that dispersion binds, as it does a large adsorbed molecule, far too high.", "search": "Where a state's sites or forms were searched, that was done with the potential PET-MAD (PET-MAD-S 1.6, learned from r²SCAN without spin), with D3(BJ) added. DFT relaxed the lowest few, and its lowest is given, passing over any that were seen to have split or swapped atoms. A lower form may exist.", "warnings": "The optimiser's points go through the program's interface for dynamics, which can warn of a trajectory's energy whenever the search jumps to an unrelated structure. A real change of electronic state at a given structure shows against its single point, and is then listed as a doubt."}, "known_errors": ["This sort of energy hasn't been checked against measurements.", "On our structures, mostly of non-metals, VASP's single points repeated 133 of r²SCAN+rVV10's barriers to 0.008 eV on average (1% of their mean size), and 159 reaction energies to 0.012 eV (1%). A finer k-mesh moved such values by under 0.01 eV on average (under 1%), and by 0.17 eV at most.", "Energies are electronic ones, extrapolated to no smearing, with no zero-point, thermal or entropy terms and no spin–orbit coupling. They hold for this slab and coverage, and the slab's size wasn't varied for this case."], "doubts": ["Some of these results are doubtful; see the notes after them."], "values": [{"quantity": "incorporation energy", "definition": "The change in energy as an adatom of Ga and one Si atom of the top layer swap roles, which is negative where that is favoured. Each adatom is in the lowest place that was found near the site, other than those in which it enters the lattice, which can be lower. No path between the two was calculated.", "eV": {"r²SCAN+rVV10": -0.08, "HSE06-D3(BJ)": 0.03, "rev-vdW-DF2": 0.33, "RPBE": 0.32}, "agreement": "The slab's 3 methods with dispersion disagree on the sign, and span 0.41 eV. RPBE, without dispersion, has the opposite sign to r²SCAN+rVV10."}], "notes": ["HSE06-D3(BJ)'s values are less sure, since the program warned of the state “Ga as an adatom” and the state “Ga in the top layer, and the Si atom that it displaced as an adatom nearby” (dispersion reference change).", "RPBE's values are less sure, since the program warned of the state “Ga in the top layer, and the Si atom that it displaced as an adatom nearby” (unconfirmed state)."], "states": {"about": "All of these are r²SCAN+rVV10's, unless a key names another method. An atom's number is its place in the cell, and a bonded neighbour is any atom within about 1.3 times the sum of the covalent radii, which at a saddle can be a mere contact. Bader's charges are left out where their basins were doubtful, and on a slab with covalent bonds between like atoms, where their signs can mislead. Löwdin's are on another scale, and are too positive by the electrons that their orbitals miss, as their mean shows. Atoms' moments are Hirshfeld's. A slab's gap and edges are those of the whole thin slab at its k-points, surface states and underside included, so they aren't the material's own. Those points omit Γ, so they can overstate even the slab's gap, and serve only to compare states. The dipole is the whole cell's, and is positive where its positive end is on top.", "each": [{"state": "Ga as an adatom", "formula": "GaSi₁₁₂H₃₂", "forms_relaxed_by_dft": 4, "bonded_neighbours_Å": {"Ga145": "Si8 2.51, Si12 2.51, Si24 2.81", "Si11": "Si23 2.35, Si27 2.36, Si12 2.39"}, "loewdin_charges_e": {"Ga145": 0.18, "Si11": 0.05, "mean of all atoms": 0.04}, "moments_muB": {"cell": 1.0, "Si11": 0.52, "Si5": 0.43, "Si6": -0.33, "Si16": 0.26}, "gap_eV": {"r²SCAN+rVV10": 0.39, "HSE06-D3(BJ)": 0.65}, "band_edges_from_the_vacuum_eV": {"r²SCAN+rVV10": {"highest_filled": -4.96, "lowest_empty": -4.58}, "HSE06-D3(BJ)": {"highest_filled": -5.06, "lowest_empty": -4.41}}, "dipole_e_Å": -0.08, "positions_Å": "Si8 10.95 4.00 14.59; Si11 8.67 7.86 14.60; Si12 11.05 7.82 14.68; Si23 8.02 5.83 13.59; Si24 11.72 5.92 13.39; Si27 8.03 9.91 13.62; Ga145 11.47 5.85 16.19"}, {"state": "Ga in the top layer, and the Si atom that it displaced as an adatom nearby", "formula": "GaSi₁₁₂H₃₂", "forms_relaxed_by_dft": 8, "bonded_neighbours_Å": {"Si145": "Si7 2.36, Si3 2.38, Si19 2.41", "Ga11": "Si23 2.41, Si27 2.41, Si12 2.44"}, "loewdin_charges_e": {"Si145": -0.03, "Ga11": 0.08, "mean of all atoms": 0.04}, "moments_muB": {"cell": 1.0, "Si4": 0.53, "Si12": 0.53, "Si8": -0.52, "Si2": -0.43}, "gap_eV": {"r²SCAN+rVV10": 0.41, "HSE06-D3(BJ)": 0.65}, "band_edges_from_the_vacuum_eV": {"r²SCAN+rVV10": {"highest_filled": -4.97, "lowest_empty": -4.56}, "HSE06-D3(BJ)": {"highest_filled": -5.05, "lowest_empty": -4.4}}, "dipole_e_Å": -0.08, "positions_Å": "Si3 8.79 0.18 14.79; Si7 8.78 3.74 14.78; Ga11 8.82 7.85 14.55; Si12 11.24 7.90 14.81; Si19 7.95 1.95 13.36; Si23 7.98 5.75 13.74; Si27 7.98 9.93 13.66; Si145 7.54 1.97 15.74"}]}, "notes_on_the_results": {"doubts": ["In at least one state a bare dimer is flat, with opposed spins, where the clean face's are buckled. ", "As DFT relaxed the state “Ga as an adatom”, Si7–Ga145 and Si11–Ga145 parted."]}, "run_times": ["relaxations with the learned potential PET-MAD and D3(BJ), 2 runs (145 atoms): 216 to 346 s each on 8 vCPUs (AMD EPYC, Intel Xeon).", "r²SCAN+rVV10 relaxation in our DFT code, with the learned potential PET-MAD choosing the steps, 12 runs (145 atoms): 701 to 2,807 s each on 16 vCPUs (AMD EPYC, Intel Xeon).", "r²SCAN+rVV10 single point in our DFT code, with a search for lower electronic states, 12 runs (145 atoms): 321 to 1,212 s each on 16 vCPUs (AMD EPYC, Intel Xeon).", "rev-vdW-DF2 single point in our DFT code, with a search for lower electronic states, 2 runs (145 atoms): 326 to 1,058 s each on 16 vCPUs (AMD EPYC, Intel Xeon).", "RPBE single point in our DFT code, with a search for lower electronic states, 2 runs (145 atoms): 300 to 355 s each on 16 vCPUs (AMD EPYC, Intel Xeon).", "HSE06-D3(BJ) single point in our DFT code, with a search for lower electronic states, 2 runs (145 atoms): 939 to 1,410 s each on 16 vCPUs (AMD EPYC, Intel Xeon 6975P-C)."]}